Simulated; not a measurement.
{"formula": "Pt2SnSe6", "space_group": "C2/m", "property": "infrared spectrum", "method": {"name": "r²SCAN+rVV10, from the harmonic vibrations at Γ and the Born charges, with the response to a field in r²SCAN", "program": "dft", "known_error": "In our tests of r²SCAN on 200 measured infrared and Raman lines of 41 crystals, half of the frequencies were within 1.6% and nine in ten within 7%, soft ones worst, but no intensity was compared with a measurement."}, "notes": ["By symmetry, the optical modes are 8Ag + 4Bg, seen in Raman spectra alone; and 4Au + 8Bu, seen in infrared spectra alone.", "Only a few kinds of bond are examined in naming a mode's motion, so it may also stretch others.", "The lines are at their harmonic, transverse frequencies. Stability away from Γ wasn't calculated. Intensities are areas, averaged over directions and for a mole of the formula as it's written. A relative one has the largest as 100, and is null where symmetry forbids the line. Brackets give the direction of the field that is absorbed. Only the main shares of the kinetic energy are given.", "The values leave out spin–orbit coupling."], "caution": "Some of these results are doubtful; see the notes after them.", "values": {"infrared_active_lines": 12, "strongest_line_cm-1": 160, "its_intensity_km_per_mol": 212, "total_intensity_km_per_mol": 970, "highest_polar_longitudinal_frequency_cm-1": 238, "lines": [{"frequency_cm-1": 64, "symmetry": "Bu (⊥ b)", "relative_intensity": 2, "raman_active": false, "kinetic_energy": "Se 51%, Sn 36%"}, {"frequency_cm-1": 70, "symmetry": "Ag", "relative_intensity": null, "raman_active": true, "kinetic_energy": "Pt 55%, Se 45%"}, {"frequency_cm-1": 72, "symmetry": "Au (∥ b)", "relative_intensity": 17, "raman_active": false, "kinetic_energy": "Se 44%, Sn 43%"}, {"frequency_cm-1": 81, "symmetry": "Bg", "relative_intensity": null, "raman_active": true, "kinetic_energy": "Pt 52%, Se 48%"}, {"frequency_cm-1": 124, "symmetry": "Bu (⊥ b)", "relative_intensity": 46, "raman_active": false, "kinetic_energy": "Se 49%, Sn 42%"}, {"frequency_cm-1": 125, "symmetry": "Ag", "relative_intensity": null, "raman_active": true, "kinetic_energy": "Se 55%, Pt 45%"}, {"frequency_cm-1": 134, "symmetry": "Bg", "relative_intensity": null, "raman_active": true, "kinetic_energy": "Se 98%"}, {"frequency_cm-1": 160, "symmetry": "Au (∥ b)", "relative_intensity": 100, "raman_active": false, "kinetic_energy": "Se 61%, Sn 39%"}, {"frequency_cm-1": 166, "symmetry": "Ag", "relative_intensity": null, "raman_active": true, "kinetic_energy": "Se 99%"}, {"frequency_cm-1": 175, "symmetry": "Au (∥ b)", "relative_intensity": 0, "raman_active": false, "kinetic_energy": "Se 93%", "motion": "stretches Pt–Se"}, {"frequency_cm-1": 175, "symmetry": "Bg", "relative_intensity": null, "raman_active": true, "kinetic_energy": "Se 97%", "motion": "stretches Pt–Se"}, {"frequency_cm-1": 176, "symmetry": "Bu (⊥ b)", "relative_intensity": 42, "raman_active": false, "kinetic_energy": "Se 82%, Sn 15%"}, {"frequency_cm-1": 184, "symmetry": "Ag", "relative_intensity": null, "raman_active": true, "kinetic_energy": "Se 98%"}, {"frequency_cm-1": 190, "symmetry": "Bu (⊥ b)", "relative_intensity": 70, "raman_active": false, "kinetic_energy": "Se 69%, Pt 16%", "motion": "stretches Pt–Se"}, {"frequency_cm-1": 193, "symmetry": "Ag", "relative_intensity": null, "raman_active": true, "kinetic_energy": "Se 95%"}, {"frequency_cm-1": 198, "symmetry": "Bu (⊥ b)", "relative_intensity": 3, "raman_active": false, "kinetic_energy": "Se 81%"}, {"frequency_cm-1": 205, "symmetry": "Ag", "relative_intensity": null, "raman_active": true, "kinetic_energy": "Se 66%, Pt 34%", "motion": "stretches Pt–Se"}, {"frequency_cm-1": 207, "symmetry": "Bg", "relative_intensity": null, "raman_active": true, "kinetic_energy": "Se 56%, Pt 44%", "motion": "stretches Pt–Se"}, {"frequency_cm-1": 214, "symmetry": "Ag", "relative_intensity": null, "raman_active": true, "kinetic_energy": "Se 84%, Pt 16%", "motion": "stretches Pt–Se"}, {"frequency_cm-1": 215, "symmetry": "Au (∥ b)", "relative_intensity": 82, "raman_active": false, "kinetic_energy": "Se 53%, Pt 47%", "motion": "stretches Pt–Se"}, {"frequency_cm-1": 222, "symmetry": "Ag", "relative_intensity": null, "raman_active": true, "kinetic_energy": "Se 59%, Pt 41%", "motion": "stretches Pt–Se"}, {"frequency_cm-1": 223, "symmetry": "Bu (⊥ b)", "relative_intensity": 63, "raman_active": false, "kinetic_energy": "Se 48%, Sn 36%, Pt 16%"}, {"frequency_cm-1": 224, "symmetry": "Bu (⊥ b)", "relative_intensity": 33, "raman_active": false, "kinetic_energy": "Se 71%, Pt 20%", "motion": "stretches Pt–Se"}, {"frequency_cm-1": 238, "symmetry": "Bu (⊥ b)", "relative_intensity": 1, "raman_active": false, "kinetic_energy": "Se 53%, Pt 38%", "motion": "stretches Pt–Se"}]}, "structure": {"cell": {"a": 11.86, "b": 3.745, "c": 10.378, "beta": 113.6}, "sites": [["Pt", "4i", 0.3312, 0, 0.6642], ["Sn", "2a", 0, 0, 0], ["Se", "4i", 0.0136, 0, 0.2655], ["Se", "4i", 0.3229, 0, 0.4195], ["Se", "4i", 0.3217, 0, 0.9018]], "relaxed_in": "r²SCAN+rVV10", "starting_structure": "a guess, made by putting other elements into another crystal's structure, and relaxing or resizing it with learned potentials"}, "ground_state": {"method": "r²SCAN+rVV10", "program": "dft", "energy_above_hull_meV_per_atom": 1, "magnetic_order": "none"}, "notes_on_the_results": {"notes": ["The second strongest line, at 215 cm⁻¹, is 82% as strong as the strongest, so a small error could make them change places.", "The Born charges, as means over directions and each element's atoms, are 0.91 for Pt, 4.16 for Sn and −0.99 for Se. A line's dipole needn't follow from the mean Born charges, since their principal values run from −0.37 to 2.27 for Pt, from 1.70 to 6.13 for Sn and from −2.58 to 0.19 for Se.", "The remaining notes are on the crystal's structure and ground state.", "At its size, the gap in r²SCAN+rVV10 is typically 20 to 40% too narrow, by our tests, and can be under half the real one."]}, "run_times": {"this_property": ["r²SCAN+rVV10 finite-difference Γ-point phonons with their ground state (9 atoms, 120 k-points): 87 s on 16 vCPUs (AMD EPYC).", "r²SCAN DFPT permittivity and Born charges with their ground state (9 atoms, 120 k-points, further k-points of its own for the field's response): 74 s on 16 vCPUs (AMD EPYC).", "Together these used 43 vCPU-minutes."]}}